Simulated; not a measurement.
{"series": "Adsorption of ClF3 on bixbyite Y₂O₃(111)", "what_changes": "how the surface is ended", "about": "These values are gathered from the members' own records, and the series may have further members that aren't given here. A pair of members is compared in the methods that have both. The methods disagree on it if two put it in opposite orders, each by more than any stated margin, and it's otherwise too close to tell if one is within that margin. Signs are counted likewise. A percentage is null where the mean size is within the margin. Agreement between methods doesn't show that they're right.", "quantities": [{"quantity": "adsorption energy, in eV", "methods_and_checks": ["Plane-wave PAW DFT, with one adsorbate in a periodic slab's cell. A learned potential proposed the poses, r²SCAN+rVV10 relaxed the best, and the other functionals took its lowest structure, which they relaxed again on metals and left as it was elsewhere, so another form may be lower in them. Each value is for the lowest structure found in which the adsorbate stays whole, counted from the clean slab and the free adsorbate, and is negative for binding. A member that reacted in every start, or in effect in its lowest structure, is missing. Reactions weren't searched for and no barrier was calculated, so a member with no remark on a lower product may be only metastable too. Members can also differ in their cell, as each one's coverage shows, and unlike surfaces in their slab's thickness and in how fully they're ended."], "members": [{"member": "fluorinated bixbyite Y₂O₃(111), with 3.1 bridging F per nm²", "note": "0.5 per nm²; F bonded to the surface's Y at 2.37 Å; the search also met a lower product of a reaction, at -4.49 eV in r²SCAN+rVV10; its class is unchecked against measurements", "r²SCAN+rVV10": -2.21, "rev-vdW-DF2": -2.06, "RPBE-D3": -1.65, "HSE06-D3": -1.82, "ωB97M-V": -1.64}, {"member": "hydroxylated bixbyite Y₂O₃(111), with 3.1 bridging OH per nm²", "note": "0.5 per nm²; F bonded to the surface's Y at 2.34 Å; the search also met a lower product of a reaction, at -4.70 eV in r²SCAN+rVV10; its class is unchecked against measurements", "r²SCAN+rVV10": -2.45, "rev-vdW-DF2": -2.32, "RPBE-D3": -1.97, "HSE06-D3": -2.13, "ωB97M-V": -1.91}], "agreement": {"margin": 0.05, "all methods": {"on_each_member's_sign": {"agree": 2, "disagree": 0}, "on_each_pair's_order": {"agree": 1, "disagree": 0}}, "rev-vdW-DF2 against r²SCAN+rVV10": {"on_each_member's_sign": {"agree": 2, "disagree": 0}, "on_each_pair's_order": {"agree": 1, "disagree": 0}, "mean_difference": 0.14, "mean_absolute_difference_as_percent_of_the_mean_size": 6.0, "mean_absolute_difference_in_changes_between_members_as_percent_of_their_mean_size": 8.3}, "RPBE-D3 against r²SCAN+rVV10": {"on_each_member's_sign": {"agree": 2, "disagree": 0}, "on_each_pair's_order": {"agree": 1, "disagree": 0}, "mean_difference": 0.52, "mean_absolute_difference_as_percent_of_the_mean_size": 22.3, "mean_absolute_difference_in_changes_between_members_as_percent_of_their_mean_size": 33.3}, "HSE06-D3 against r²SCAN+rVV10": {"on_each_member's_sign": {"agree": 2, "disagree": 0}, "on_each_pair's_order": {"agree": 1, "disagree": 0}, "mean_difference": 0.355, "mean_absolute_difference_as_percent_of_the_mean_size": 15.2, "mean_absolute_difference_in_changes_between_members_as_percent_of_their_mean_size": 29.2}, "ωB97M-V against r²SCAN+rVV10": {"on_each_member's_sign": {"agree": 2, "disagree": 0}, "on_each_pair's_order": {"agree": 1, "disagree": 0}, "mean_difference": 0.555, "mean_absolute_difference_as_percent_of_the_mean_size": 23.8, "mean_absolute_difference_in_changes_between_members_as_percent_of_their_mean_size": 12.5}}}]}